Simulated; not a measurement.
{"material": "Fm-3m LaBi(100) on P4/nmm BaHI(001)", "family": "metals on semiconductors and insulators", "design": {"substrate": "BaHI", "film": "LaBi", "fit": 1}, "method": "One abrupt interface between two stoichiometric slabs in vacuum, at 0 K, with the film strained to the substrate. Indices are on the axes of each space group's standard setting. Each crystal was relaxed beforehand in r²SCAN+rVV10 in VASP. The learned potential PET-MAD ranked its faces and endings, and with D3 chose the arrangement, and but for magnetic metals and some other magnets set the film's thinning and inner displacements and each slab's far face, which DFT holds as they are. r²SCAN+rVV10 in our DFT code (PAW, 480 eV, dipole correction) relaxed up to 6 Å on each side of the interface, and the same atoms of each slab alone, for up to three pairs of endings. The values are those of the pair with the highest work of separation less the cost of its two cuts, which is the potential's less what the bare slabs gain in DFT. Band edges are those of the unstrained bulk crystals in HSE06, plus any spin–orbit shift from r²SCAN in VASP, lined up by the atoms' potentials in each slab's middle, and followed to the interface along any field there.", "check_against_measurements": {"summary": "The barriers were compared with published measurements on 249 pairs, whatever face was measured and with a pair's two barriers related by its measured gap, and were 0.45 eV off for electrons and 0.53 for holes (root mean square), with the largest misses on wide gaps. Their differences between two substrates under one metal beat predicting none, though for electrons only narrowly without the gaps of over 5 eV, but those between two metals on one substrate didn't: they were 0.44 eV off against 0.38, though 70% of those measured at 0.2 eV or more had the right sign. The works were compared with those of 62 pairs, mostly from liquid drops on ceramics or glass and then raised by 28% (the median by which the solid metals' calculated surface energies exceed their liquids' measured surface tensions), and were 0.76 J/m² too high on average, most of all on nitrides, SiC and diamond, and their differences were worse than predicting none (1.04 against 0.54 J/m²). The dipole is unchecked. Where two metals' barriers were calculated to differ by 0.65 eV or more, the measured difference was typically a third of that, so a ranking of metals is the calculation's, and may not hold in real contacts. The 25 electron barriers that were calculated at 0.6 eV or less, with 1.5 eV or more for holes, were 0.5 eV too low on average. About a fifth of the library was added after this comparison: most of its magnets, ordered alloys and semimetals, every crystal of over 24 atoms, and those with Pr, Nd or a noble gas. Eleven electron barriers with those metals, seven of them Cr's, were then 0.77 eV off, or 0.43 without Cr on BN, which was 2.2 eV too low. Three more were stopped unfinished.", "properties": {"electron barrier": {"bar": "missed, with an error in a change of substrate of 0.63 eV, against a bar of 0.40 and 1.31 for predicting no change", "least_change_taken_as_resolved": "0.65 eV"}, "hole barrier": {"bar": "missed, with an error in a change of substrate of 0.80 eV, against a bar of 0.40 and 1.71 for predicting no change", "least_change_taken_as_resolved": "0.8 eV"}}, "failed": {"a barrier's change between two metals on one substrate": "an error of 0.44 eV, against a bar of 0.40 and 0.38 for predicting no change", "work of separation": "an error in a change of 1.04 J/m², against a bar of 0.45 and 0.54 for predicting no change"}}, "known_limit": "Against measurements of liquid metals on crystals with a gap, this method's works of separation did worse than predicting no change. They are those of ideal, clean faces, and can be many times the measured ones, above all on diamond, SiC and nitrides.", "warnings": ["Nothing tests how far the two crystals would react in time, or whether this interface could be grown. Other faces, endings or oxygen contents can give very different values."], "caution": "Some of these results are doubtful; see the notes after them.", "substrate": {"formula": "BaHI", "space_group": "P4/nmm", "lattice_lengths_A": [4.715, 4.715, 7.7], "face": "(001)", "cells_in_the_ending": 1, "outer_planes_before_relaxing": "I, Ba at 1.3 Å, H₂ at 2.6 Å", "on_the_relaxed_bare_face": "each element's outermost atom lies at a depth of 0.0 Å for I, 1.4 Å for Ba and 2.7 Å for H", "hse06_gap_eV": 3.49, "r2scan_rvv10_gap_without_spin_orbit_coupling_eV": 3.06, "spin_orbit_coupling_included": true, "bare_ionisation_energy_eV": 6.23, "bare_electron_affinity_eV": 2.73}, "film": {"formula": "LaBi", "space_group": "Fm-3m", "lattice_lengths_A": [6.63, 6.63, 6.63], "face": "(100)", "cells_in_the_ending": 1, "outer_planes_before_relaxing": "LaBi, LaBi at 3.3 Å", "on_the_relaxed_bare_face": "each element's outermost atom lies at a depth of 0.0 Å for Bi and 0.2 Å for La", "note": "The lattice lengths are the unstrained crystal's, and the bare levels the strained film's.", "bare_work_function_eV": 3.84}, "fit": "1 cell of LaBi(100) on 1 of BaHI(001), with [01-1] along [100], in 22.2 Å² and 26 atoms; the film is strained by +0.6% and +0.6% in the plane and +0.1% along its normal", "values": {"electron_barrier_eV": 1.35, "hole_barrier_eV": 2.14, "work_of_separation_J_per_m2": 0.57, "shortest_distance_across_A": 3.27, "interface_dipole_eV": -0.25}, "standard_errors": {"electron_barrier_eV": 0.1, "hole_barrier_eV": 0.1, "interface_dipole_eV": 0.1}, "definitions": {"electron_barrier_eV": "The substrate's conduction edge less the Fermi level.", "hole_barrier_eV": "The Fermi level less the substrate's valence edge.", "work_of_separation_J_per_m2": "The energy to part the interface into two relaxed slabs, with the film still strained.", "shortest_distance_across_A": "The shortest distance between an atom of the substrate and one of the film.", "interface_dipole_eV": "How far joining raises the film's levels against the substrate's, from where a common vacuum level puts them.", "standard_errors": "Rough allowances for tied endings, a field in a slab, charge in r²SCAN's bands or a semimetal's gap on the k-mesh. They aren't statistical, and leave out the method's own error."}, "search": ["the learned potential PET-MAD, with D3's dispersion, relaxed 32 placings, and has a work of separation of 0.56 J/m² for this one", "BaHI ends, before relaxing and in one cell of its face, in I, Ba at 1.3 Å, H₂ at 2.6 Å", "LaBi ends, before relaxing and in one cell of its face, in LaBi, LaBi at 3.3 Å"], "other_endings": [], "bonding": "shortest distance across 3.27 Å (La–I, the film's atom first); contacts within 1.17 times their covalent radii and 0.7 Å of both atoms' shortest: La–I 4.5 per nm² at 3.27 Å, Bi–Ba 4.5 per nm² at 4.15 Å", "structure": {"cell_A": [[4.715, 0.0, 0.0], [0.0, 4.715, 0.0], [0.0, 0.0, 48.0]], "symbols": "I Ba H H Ba I I Ba H H Ba I I Ba H H Ba I La Bi La Bi La Bi La Bi", "substrate_atoms": 18, "positions_from_the_learned_potential_A": [[2.36, 0.0, 7.2], [4.71, 2.36, 8.61], [0.0, 4.71, 9.91], [2.35, 2.35, 9.91], [2.35, 0.0, 11.24], [0.0, 2.36, 12.51], [2.36, 0.0, 14.95], [0.0, 2.36, 16.25], [0.0, 0.0, 17.58], [2.36, 2.36, 17.58], [2.36, 0.0, 18.91], [0.0, 2.36, 20.21], [2.36, 0.0, 22.65], [0.0, 2.36, 23.91], [4.71, 4.71, 25.25], [2.36, 2.35, 25.25], [2.36, 0.0, 26.59], [0.01, 2.36, 27.69], [2.41, 4.71, 40.66], [0.06, 2.34, 40.8], [0.06, 2.34, 37.51], [2.41, 4.7, 37.45], [2.41, 4.71, 34.13], [0.05, 2.35, 34.21], [0.06, 2.36, 30.95], [2.4, 4.71, 30.8]], "relaxed_positions_A": [[2.36, 0.0, 7.2], [4.71, 2.36, 8.61], [0.0, 4.71, 9.91], [2.35, 2.35, 9.91], [2.35, 0.0, 11.24], [0.0, 2.36, 12.51], [2.36, 0.0, 14.95], [0.0, 2.36, 16.25], [0.0, 0.0, 17.58], [2.36, 2.36, 17.58], [2.36, 0.0, 18.91], [0.0, 2.36, 20.21], [2.36, 0.0, 22.65], [0.0, 2.36, 23.92], [4.72, 4.72, 25.26], [2.36, 2.36, 25.26], [2.36, 0.0, 26.62], [0.01, 2.36, 27.71], [2.4, 4.72, 40.67], [0.04, 2.36, 40.81], [0.04, 2.35, 37.53], [2.39, 4.71, 37.47], [2.4, 4.71, 34.15], [0.04, 2.35, 34.23], [0.03, 2.35, 30.98], [2.39, 4.71, 30.77]], "largest_force_eV_per_A": 0.045}, "notes_on_the_results": {"warnings": ["LaBi has few states at its Fermi level, which its faces, strain or doping can therefore move, and it's calculated without spin–orbit coupling. On this k-mesh its slab shows a gap of 0.19 eV, within which that level is unsure, and the standard errors allow half of it."]}, "run_times": ["structure search with the learned potential PET-MAD and D3 (26 atoms): 58 s on 16 vCPUs (AMD EPYC).", "r²SCAN+rVV10 potentials and edges of a bulk crystal in our DFT code (6 atoms): 5 s on 16 vCPUs (Intel Xeon).", "HSE06 band edges of a bulk crystal in our DFT code (6 atoms): 8 s on 16 vCPUs (AMD EPYC).", "r²SCAN+rVV10 relaxation of a slab in our DFT code, 3 runs (8 to 26 atoms): 21 to 38 s each on 16 vCPUs (AMD EPYC, Intel Xeon).", "r²SCAN+rVV10 single point of a slab in our DFT code, 3 runs (8 to 26 atoms): 38 to 168 s each on 16 vCPUs (AMD EPYC, Intel Xeon)."]}